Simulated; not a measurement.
{"series": "Adsorption of H2S on bixbyite Y₂O₃(111)", "what_changes": "how the surface is ended", "about": "These values are gathered from the members' own records, and the series may have further members that aren't given here. A pair of members is compared in the methods that have both. The methods disagree on it if two put it in opposite orders, each by more than any stated margin, and it's otherwise too close to tell if one is within that margin. Signs are counted likewise. A percentage is null where the mean size is within the margin. Agreement between methods doesn't show that they're right.", "quantities": [{"quantity": "adsorption energy, in eV", "methods_and_checks": ["Plane-wave PAW DFT, with one adsorbate in a periodic slab's cell. A learned potential proposed the poses, r²SCAN+rVV10 relaxed the best, and the other functionals took its lowest structure, which they relaxed again on metals and left as it was elsewhere, so another form may be lower in them. Each value is for the lowest structure found in which the adsorbate stays whole, counted from the clean slab and the free adsorbate, and is negative for binding. A member that reacted in every start, or in effect in its lowest structure, is missing. Reactions weren't searched for and no barrier was calculated, so a member with no remark on a lower product may be only metastable too. Members can also differ in their cell, as each one's coverage shows, and unlike surfaces in their slab's thickness and in how fully they're ended."], "members": [{"member": "bare bixbyite Y₂O₃(111)", "note": "0.5 per nm²; hydrogen-bonded; the search also met a lower product of a reaction, at -2.72 eV in r²SCAN+rVV10; its class is unchecked against measurements", "r²SCAN+rVV10": -0.42, "rev-vdW-DF2": -0.35, "RPBE-D3": -0.39, "HSE06-D3": -0.5, "ωB97M-V": -0.36}, {"member": "fluorinated bixbyite Y₂O₃(111), with 3.1 bridging F per nm²", "note": "0.5 per nm²; S bonded to the surface's Y at 3.02 Å, hydrogen-bonded; the search also met a lower product of a reaction, at -1.90 eV in r²SCAN+rVV10; its class is unchecked against measurements", "r²SCAN+rVV10": -0.69, "rev-vdW-DF2": -0.63, "RPBE-D3": -0.64, "HSE06-D3": -0.8, "ωB97M-V": -0.65}, {"member": "fluorinated bixbyite Y₂O₃(111), with 9.3 F per nm²", "note": "0.5 per nm²; S bonded to the surface's Y at 3.02 Å; the search also met a lower product of a reaction, at -0.91 eV in r²SCAN+rVV10; its class is unchecked against measurements", "r²SCAN+rVV10": -0.54, "rev-vdW-DF2": -0.46, "RPBE-D3": -0.39, "HSE06-D3": -0.56, "ωB97M-V": -0.51}, {"member": "hydroxylated bixbyite Y₂O₃(111), with 3.1 bridging OH per nm²", "note": "0.5 per nm²; S bonded to the surface's Y at 3.13 Å, hydrogen-bonded; the search also met a lower product of a reaction, at -2.05 eV in r²SCAN+rVV10; its class is unchecked against measurements; its own record has a doubt. ", "r²SCAN+rVV10": -0.51, "rev-vdW-DF2": -0.44, "RPBE-D3": -0.45, "HSE06-D3": -0.58, "ωB97M-V": -0.49}], "agreement": {"margin": 0.05, "all methods": {"on_each_member's_sign": {"agree": 4, "disagree": 0}, "on_each_pair's_order": {"agree": 4, "disagree": 0, "too_close_to_tell": 2}}, "rev-vdW-DF2 against r²SCAN+rVV10": {"on_each_member's_sign": {"agree": 4, "disagree": 0}, "on_each_pair's_order": {"agree": 5, "disagree": 0, "too_close_to_tell": 1}, "mean_difference": 0.07, "mean_absolute_difference_as_percent_of_the_mean_size": 13.0, "mean_absolute_difference_in_changes_between_members_as_percent_of_their_mean_size": 7.1}, "RPBE-D3 against r²SCAN+rVV10": {"on_each_member's_sign": {"agree": 4, "disagree": 0}, "on_each_pair's_order": {"agree": 4, "disagree": 0, "too_close_to_tell": 2}, "mean_difference": 0.0725, "mean_absolute_difference_as_percent_of_the_mean_size": 13.4, "mean_absolute_difference_in_changes_between_members_as_percent_of_their_mean_size": 44.0}, "HSE06-D3 against r²SCAN+rVV10": {"on_each_member's_sign": {"agree": 4, "disagree": 0}, "on_each_pair's_order": {"agree": 5, "disagree": 0, "too_close_to_tell": 1}, "mean_difference": -0.07, "mean_absolute_difference_as_percent_of_the_mean_size": 13.0, "mean_absolute_difference_in_changes_between_members_as_percent_of_their_mean_size": 33.3}, "ωB97M-V against r²SCAN+rVV10": {"on_each_member's_sign": {"agree": 4, "disagree": 0}, "on_each_pair's_order": {"agree": 5, "disagree": 0, "too_close_to_tell": 1}, "mean_difference": 0.0375, "mean_absolute_difference_as_percent_of_the_mean_size": 6.9, "mean_absolute_difference_in_changes_between_members_as_percent_of_their_mean_size": 15.5}}}]}